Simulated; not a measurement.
{"formula": "Y6CO3N2", "space_group": "C2/m", "property": "Bader charges", "method": {"name": "r²SCAN, with Bader's analysis of the density", "program": "our DFT code", "known_error": "In our tests on over 100 crystals, our DFT code's and VASP's mean charges of an element differed by 0.01 e in the median, and by about 0.3 e at most, in perchlorates, where our DFT code's match a calculation with all the electrons."}, "notes": ["A Bader charge is not an oxidation state: in a salt it's usually smaller, and in an alloy it also counts how the atoms share the space.", "Our own script averages the atoms' charges, and gives any maximum of the density on a bond between two like atoms of a non-metal or metalloid to those atoms.", "Electrons between the atoms, as in an electride, count as an atom's unless the density has a maximum there."], "values": {"mean_charges_e": {"Y": 1.85, "C": -2.35, "O": -1.56, "N": -2.03}, "mean_basin_volumes_Å3": {"Y": 13.6, "C": 18.2, "O": 14.4, "N": 15.8}}, "structure": {"cell": {"a": 5.981, "b": 10.362, "c": 5.97, "beta": 109.49}, "sites": [["Y", "4i", 0.2531, 0, 0.7578], ["Y", "8j", 0.2473, 0.1669, 0.2414], ["C", "2a", 0, 0, 0], ["O", "2d", 0, 0.5, 0.5], ["O", "4h", 0, 0.166, 0.5], ["N", "4g", 0, 0.3333, 0]], "relaxed_in": "r²SCAN", "starting_structure": "a guess, made by putting other elements into another crystal's structure, and relaxing or resizing it with learned potentials"}, "ground_state": {"method": "r²SCAN", "program": "our DFT code", "energy_above_hull_meV_per_atom": 3, "magnetic_order": "none"}, "run_times": {"this_property": ["Our DFT code, r²SCAN single point with Bader charges (12 atoms, 525 k-points): 14 s on 16 vCPUs (AMD EPYC)."]}}